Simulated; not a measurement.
{"material": "amorphous Si₇₃Al₂₀Ta₇ oxide", "family": "silicate, aluminate and oxynitride glasses", "design": {"Al": 20, "Mg": 0, "Sr": 0, "La": 0, "Y": 0, "Sc": 0, "Ta": 7, "Ti": 0, "nitrogen": 0}, "nominal_atomic_percent": {"Si": 24.87, "Al": 6.81, "Ta": 2.38, "O": 65.93}, "method": "One small cell of this glass, which a learned potential quenched from the melt. r²SCAN in the DFT code relaxed the atoms without spin, in a cell whose volume the potential had set, and HSE06 was run on the result. A gap lies between a cell's highest filled and lowest empty levels at Γ, so tail and defect states count. The formation energy is from the elements' crystals and O₂ and N₂ molecules, with no correction. The quench is many orders of magnitude faster than any real melt's, and the glass has no hydrogen or pores, so a deposited film may be denser or lighter. This composition may crystallise or unmix when it is really melted.", "check_against_measurements": "None of these values has been checked against measurements.", "atoms_in_the_cell": {"Al": 6, "O": 54, "Si": 20, "Ta": 2}, "shows_crystalline_order": false, "formation_energy_ev_per_atom": -2.944, "r2scan_gap_ev": 4.436, "hse06_gap_ev": 5.66, "relaxation": {"converged": true, "steps": 8, "energy_change_ev": -0.108, "largest_force_left_ev_per_angstrom": 0.059}, "structure_from_the_learned_potential": {"cubic_cell_side_angstrom": 10.725, "positions_angstrom": {"Al": [[1.501, 7.924, 2.261], [4.185, 9.591, 1.055], [6.899, 6.997, 10.53], [3.615, 1.969, 1.606], [0.128, 10.435, 8.403], [9.995, 6.05, 10.235]], "O": [[7.172, 0.125, 3.568], [6.757, 3.468, 6.117], [1.7, 9.93, 8.729], [4.437, 5.847, 2.798], [5.774, 9.873, 1.58], [8.516, 6.642, 0.758], [4.901, 3.578, 8.67], [0.064, 3.223, 3.117], [3.87, 9.875, 10.129], [9.748, 5.149, 4.741], [4.755, 4.452, 4.881], [7.945, 2.553, 8.251], [5.53, 7.273, 0.863], [3.204, 8.026, 1.569], [3.504, 5.809, 8.805], [1.936, 2.331, 1.445], [3.461, 10.628, 4.904], [10.009, 7.616, 9.503], [8.794, 7.114, 3.43], [7.896, 0.659, 1.006], [9.017, 4.728, 9.691], [4.425, 2.034, 0.098], [8.283, 9.06, 1.875], [1.813, 9.142, 3.521], [5.498, 5.606, 7.05], [3.286, 5.595, 0.589], [1.359, 6.676, 3.504], [1.367, 1.001, 3.629], [10.427, 3.323, 8.044], [3.369, 1.316, 8.58], [0.971, 5.668, 10.148], [8.858, 7.19, 6.123], [6.173, 5.803, 9.518], [3.457, 8.112, 5.57], [7.092, 5.725, 4.896], [0.302, 8.608, 5.837], [4.465, 3.044, 2.665], [10.432, 0.917, 1.597], [0.946, 3.063, 5.771], [1.425, 5.848, 5.904], [9.453, 9.319, 7.777], [2.473, 4.344, 3.697], [2.534, 3.575, 9.705], [7.05, 0.898, 6.217], [9.682, 10.309, 9.957], [4.032, 9.835, 7.437], [5.792, 9.489, 5.44], [10.644, 7.888, 1.58], [9.162, 2.381, 5.926], [0.15, 0.889, 7.205], [3.401, 0.144, 2.19], [8.52, 9.639, 5.363], [7.499, 8.462, 9.681], [9.506, 2.181, 10.259]], "Si": [[4.227, 9.545, 5.878], [2.516, 10.615, 3.587], [7.224, 10.29, 2.031], [9.443, 8.674, 6.226], [9.078, 7.674, 1.947], [3.25, 10.415, 8.76], [3.833, 2.608, 9.452], [5.037, 5.216, 8.561], [6.028, 4.837, 5.752], [10.578, 2.379, 6.741], [7.106, 10.416, 5.131], [9.361, 0.852, 0.4], [0.737, 1.922, 2.407], [4.183, 6.628, 1.416], [9.001, 8.811, 9.349], [4.068, 4.377, 3.444], [2.477, 5.182, 9.95], [8.593, 6.259, 4.785], [7.71, 2.316, 6.646], [9.183, 3.265, 9.089]], "Ta": [[1.713, 7.503, 5.179], [0.788, 4.416, 4.502]]}}, "structure_relaxed_by_dft": {"cubic_cell_side_angstrom": 10.725, "positions_angstrom": {"Al": [[1.504, 7.907, 2.259], [4.179, 9.587, 1.043], [6.882, 6.987, 10.523], [3.603, 1.989, 1.569], [0.148, 10.442, 8.419], [9.991, 6.02, 10.211]], "O": [[7.174, 0.137, 3.557], [6.874, 3.571, 6.159], [1.708, 9.91, 8.745], [4.42, 5.846, 2.82], [5.766, 9.874, 1.593], [8.524, 6.639, 0.744], [4.893, 3.584, 8.655], [0.081, 3.236, 3.128], [3.894, 9.862, 10.111], [9.74, 5.124, 4.818], [4.82, 4.388, 4.871], [7.973, 2.517, 8.244], [5.523, 7.257, 0.869], [3.195, 8.004, 1.548], [3.499, 5.815, 8.831], [1.916, 2.345, 1.439], [3.459, 10.625, 4.879], [9.998, 7.579, 9.456], [8.863, 7.079, 3.433], [7.892, 0.626, 0.99], [9.002, 4.681, 9.725], [4.411, 2.029, 0.07], [8.263, 9.028, 1.907], [1.801, 9.141, 3.5], [5.466, 5.637, 7.034], [3.283, 5.537, 0.612], [1.344, 6.667, 3.508], [1.373, 1.014, 3.634], [10.43, 3.36, 8.042], [3.346, 1.312, 8.56], [0.967, 5.653, 10.18], [8.845, 7.212, 6.127], [6.179, 5.8, 9.496], [3.442, 8.117, 5.566], [7.076, 5.786, 4.88], [0.272, 8.65, 5.82], [4.431, 3.053, 2.645], [10.421, 0.923, 1.617], [0.967, 3.079, 5.791], [1.427, 5.904, 5.91], [9.451, 9.337, 7.793], [2.494, 4.328, 3.804], [2.52, 3.565, 9.687], [6.995, 0.969, 6.168], [9.711, 10.271, 9.979], [4.031, 9.843, 7.422], [5.783, 9.517, 5.428], [10.647, 7.883, 1.567], [9.19, 2.353, 5.926], [0.184, 0.916, 7.246], [3.372, 0.143, 2.158], [8.488, 9.68, 5.398], [7.499, 8.473, 9.703], [9.557, 2.131, 10.226]], "Si": [[4.214, 9.55, 5.862], [2.513, 10.61, 3.568], [7.221, 10.273, 2.031], [9.425, 8.702, 6.233], [9.086, 7.651, 1.942], [3.252, 10.416, 8.751], [3.823, 2.608, 9.422], [5.022, 5.222, 8.547], [6.05, 4.872, 5.752], [10.586, 2.391, 6.759], [7.082, 10.46, 5.123], [9.367, 0.833, 0.401], [0.743, 1.924, 2.412], [4.177, 6.6, 1.413], [9.002, 8.791, 9.354], [4.079, 4.371, 3.458], [2.475, 5.162, 9.955], [8.603, 6.263, 4.804], [7.732, 2.337, 6.639], [9.189, 3.238, 9.086]], "Ta": [[1.687, 7.528, 5.172], [0.776, 4.403, 4.507]]}}, "run_times": ["a learned potential's quench at 7 K/ps in LAMMPS, 4 melts to a run, 4 runs (399 to 402 atoms): 4,090 to 4,107 s each on 4 vCPUs (AMD EPYC).", "a learned potential's quench of 6 small cells in LAMMPS (82 atoms): 162 s on 4 vCPUs (Intel Xeon).", "r²SCAN relaxation, 6 runs (77 to 82 atoms): 25 to 90 s each on 16 vCPUs (AMD EPYC, Intel Xeon).", "r²SCAN single point, 6 runs (77 to 82 atoms): 6 to 22 s each on 16 vCPUs (AMD EPYC, Intel Xeon).", "HSE06 single point, 6 runs (77 to 82 atoms): 11 to 24 s each on 16 vCPUs (AMD EPYC, Intel Xeon)."]}